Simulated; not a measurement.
{"material": "F-43m ZrCoBi(100) on Pbam PbZrO₃(001)", "family": "junctions of semiconductors and insulators", "design": {"substrate": "PbZrO3", "film": "ZrCoBi", "fit": 1}, "method": "One abrupt interface between two stoichiometric slabs in vacuum, at 0 K, with the film strained to the substrate. Indices are on the axes of each space group's standard setting. Each crystal was relaxed beforehand in r²SCAN+rVV10 in VASP. The learned potential PET-MAD ranked its faces and endings, and with D3 chose the arrangement, and but for magnetic metals and some other magnets set the film's thinning and inner displacements and each slab's far face, which DFT holds as they are. r²SCAN+rVV10 in our DFT code (PAW, 480 eV, dipole correction) relaxed up to 6 Å on each side of the interface, and the same atoms of each slab alone, for up to three pairs of endings. The values are those of the pair with the highest work of separation less the cost of its two cuts, which is the potential's less what the bare slabs gain in DFT. Band edges are those of the unstrained bulk crystals in HSE06, plus any spin–orbit shift from r²SCAN in VASP, lined up by the atoms' potentials in each slab's middle, and followed to the interface along any field there.", "check_against_measurements": {"summary": "The valence offsets were compared with published measurements on 103 pairs, whatever face was measured, and the conduction offsets on 40, many of them derived from measured gaps. They were 0.91 and 0.93 eV off (root mean square). Half of the valence offsets were within 0.38 eV, but 19 missed by over 1 eV, and the worst by 3.9 eV. Sorted afterwards, those with a face that is said to be made neutral by a partly filled plane, or with a warning of a field, did no better than predicting no change, and those with a gap of over 6 eV were about 1.2 eV off. The work and the dipole are unchecked. About a fifth of the library was added after this comparison: most of its magnets, ordered alloys and semimetals, every crystal of over 24 atoms, and those with Pr, Nd or a noble gas.", "properties": {"valence offset": {"bar": "missed, with a mean error in a change of 0.92 eV, against a bar of 0.35 and 1.76 for predicting no change", "least_change_taken_as_resolved": "0.95 eV"}, "conduction offset": {"bar": "missed, with a mean error in a change of 0.70 eV, against a bar of 0.35 and 1.42 for predicting no change", "least_change_taken_as_resolved": "0.95 eV"}}}, "known_limit": "Our DFT code often warns that a k-mesh, which is shifted off Γ, lacks the crystal's symmetry. For 107 bulk crystals with that warning, the HSE06 gaps were within 0.1 eV of VASP's. Its effect on the slabs is untested.", "warnings": ["Only those faces of PbZrO₃ that have small cells were tried, so it may have one of lower energy.", "Nothing tests how far the two crystals would react in time, or whether this interface could be grown. Other faces, endings or oxygen contents can give very different values."], "caution": "Some of these results are doubtful; see the notes after them.", "substrate": {"formula": "PbZrO3", "space_group": "Pbam", "lattice_lengths_A": [5.88, 11.804, 8.193], "face": "(001)", "cells_in_the_ending": 1, "outer_planes_before_relaxing": "Zr₄O₄, O₄ at 0.5 Å, Pb₄O₄ at 2.3 Å", "on_the_relaxed_bare_face": "each element's outermost atom lies at a depth of 0.0 Å for O, 0.4 Å for Zr and 2.0 Å for Pb", "hse06_gap_eV": 3.53, "r2scan_rvv10_gap_without_spin_orbit_coupling_eV": 3.12, "spin_orbit_coupling_included": true, "bare_ionisation_energy_eV": 5.76, "bare_electron_affinity_eV": 2.23}, "film": {"formula": "ZrCoBi", "space_group": "F-43m", "lattice_lengths_A": [6.167, 6.167, 6.167], "face": "(100)", "cells_in_the_ending": 2, "outer_planes_before_relaxing": "Co, Zr₂Bi₂ at 1.5 Å", "on_the_relaxed_bare_face": "each element's outermost atom lies at a depth of 0.0 Å for Co, 1.1 Å for Bi and 1.5 Å for Zr", "note": "The lattice lengths are the unstrained crystal's, and the bare levels the strained film's.", "hse06_gap_eV": 1.3, "r2scan_rvv10_gap_without_spin_orbit_coupling_eV": 1.14, "spin_orbit_coupling_included": true, "bare_ionisation_energy_eV": 4.26, "bare_electron_affinity_eV": 2.97}, "fit": "4 cells of ZrCoBi(100) on 1 of PbZrO₃(001), with [010] along [100], in 69.4 Å² and 216 atoms; the film is strained by −4.3% and −4.7% in the plane and +2.5% along its normal", "values": {"valence_offset_eV": 1.97, "conduction_offset_eV": -0.27, "work_of_separation_J_per_m2": 1.85, "shortest_distance_across_A": 1.87, "interface_dipole_eV": 0.47, "alignment": "straddling (type I), with the lower conduction edge in ZrCoBi and the higher valence edge in ZrCoBi"}, "standard_errors": {"valence_offset_eV": 0.01, "conduction_offset_eV": 0.01, "interface_dipole_eV": 0.04}, "definitions": {"valence_offset_eV": "The film's valence edge less the substrate's.", "conduction_offset_eV": "The film's conduction edge less the substrate's.", "work_of_separation_J_per_m2": "The energy to part the interface into two relaxed slabs, with the film still strained.", "shortest_distance_across_A": "The shortest distance between an atom of the substrate and one of the film.", "interface_dipole_eV": "How far joining raises the film's levels against the substrate's, from where a common vacuum level puts them.", "standard_errors": "Rough allowances for tied endings, a field in a slab, charge in r²SCAN's bands or a semimetal's gap on the k-mesh. They aren't statistical, and leave out the method's own error."}, "search": ["the learned potential PET-MAD, with D3's dispersion, relaxed 30 placings of 3 pairs of endings, and has a work of separation of 1.76 J/m² for this one", "PbZrO₃ ends, before relaxing and in one cell of its face, in Zr₄O₄, O₄ at 0.5 Å, Pb₄O₄ at 2.3 Å", "ZrCoBi(100) is made neutral by a partly filled outer plane, and ends, before relaxing and in 2 cells of its face, in Co, Zr₂Bi₂ at 1.5 Å"], "other_endings": ["in the same DFT with PbZrO₃ ending in O₄, Zr₄O₄ at 0.5 Å, Pb₄O₄ at 2.4 Å, which ranks 0.00 J/m² behind: valence offset +1.94 eV, conduction offset −0.30 eV, dipole +0.39 eV and work of separation 1.84 J/m², with a bare ionisation energy of 5.81 eV for PbZrO₃ and Co–O nearest across (its joined cell's furthest atom, of O, moved 0.74 Å; less sure, for next to no gap in the joined cell and states deep in a bare slab's gap)", "in the same DFT with PbZrO₃ ending in Pb₄O₄, Zr₄O₄ at 1.9 Å, O₄ at 2.3 Å, which ranks 0.59 J/m² behind: valence offset +1.54 eV, conduction offset −0.69 eV, dipole +0.44 eV and work of separation 1.26 J/m², with a bare ionisation energy of 5.37 eV for PbZrO₃ and Co–O nearest across (its joined cell's furthest atom, of Bi, moved 0.22 Å; less sure, for next to no gap in the joined cell and states deep in a bare slab's gap)", "another pair of endings ties with the first, in this ranking or in the potential's alone, so its values could have come first"], "bonding": "shortest distance across 1.87 Å (Co–O, the film's atom first); contacts within 1.17 times their covalent radii and 0.7 Å of both atoms' shortest: Co–O 2.9 per nm² at 1.87 Å, Zr–O 2.9 per nm² at 2.20 Å, Bi–Zr 5.8 per nm² at 3.16–3.20 Å", "structure": {"cell_A": [[5.88, 0.0, 0.0], [0.0, 11.804, 0.0], [0.0, 0.0, 64.0]], "symbols": "Pb Pb Pb Pb O O O O O O O O Zr Zr Zr Zr O O O O Pb Pb Pb Pb O O O O O O O O Zr Zr Zr Zr O O O O Pb Pb Pb Pb O O O O O O O O Zr Zr Zr Zr O O O O Pb Pb Pb Pb O O O O O O O O Zr Zr Zr Zr O O O O Pb Pb Pb Pb O O O O O O O O Zr Zr Zr Zr O O O O Pb Pb Pb Pb O O O O O O O O Zr Zr Zr Zr O O O O Co Zr Bi Zr Bi Co Co Zr Bi Zr Bi Co Co Zr Bi Zr Bi Co Co Zr Bi Zr Bi Co Co Zr Bi Zr Bi Co Co Zr Bi Zr Bi Co Co Zr Bi Zr Bi Co Co Zr Bi Zr Bi Co Co Zr Bi Zr Bi Co Co Zr Bi Zr Bi Co Co Zr Bi Zr Bi Co Co Zr Bi Zr Bi Co Co Zr Bi Zr Bi Co Co Zr Bi Zr Bi Co Co Zr Bi Zr Bi Co Co Zr Bi Zr Bi Co", "substrate_atoms": 120, "positions_from_the_learned_potential_A": [[1.12, 1.36, 7.53], [4.75, 10.45, 7.54], [4.07, 4.54, 7.53], [1.8, 7.26, 7.54], [1.06, 10.87, 7.67], [4.81, 0.95, 7.67], [4.0, 6.84, 7.67], [1.88, 4.95, 7.67], [0.33, 2.7, 9.35], [5.56, 9.1, 9.34], [2.61, 8.61, 9.35], [3.27, 3.2, 9.35], [1.44, 4.42, 9.63], [4.43, 7.38, 9.63], [1.5, 10.32, 9.63], [4.38, 1.48, 9.63], [5.88, 5.9, 9.7], [2.94, 11.8, 9.7], [5.88, 11.8, 10.17], [2.94, 5.9, 10.17], [1.17, 1.44, 11.71], [4.7, 10.37, 11.71], [4.11, 4.47, 11.71], [1.76, 7.35, 11.71], [1.34, 9.96, 11.69], [4.55, 1.85, 11.69], [4.27, 7.75, 11.69], [1.61, 4.05, 11.69], [0.0, 0.0, 13.36], [2.94, 5.9, 13.36], [0.0, 5.9, 13.57], [2.94, 0.0, 13.57], [4.46, 7.37, 13.75], [1.42, 4.43, 13.75], [4.36, 1.47, 13.75], [1.52, 10.34, 13.75], [5.7, 8.99, 14.01], [0.18, 2.82, 14.01], [3.12, 3.09, 14.01], [2.76, 8.72, 14.01], [1.23, 1.52, 15.8], [4.65, 10.28, 15.8], [4.17, 4.38, 15.8], [1.71, 7.42, 15.8], [1.18, 10.69, 15.8], [4.7, 1.11, 15.8], [4.12, 7.01, 15.8], [1.76, 4.79, 15.8], [0.18, 2.82, 17.58], [5.7, 8.99, 17.58], [2.76, 8.72, 17.58], [3.12, 3.09, 17.58], [1.42, 4.43, 17.85], [4.46, 7.37, 17.85], [1.52, 10.34, 17.85], [4.36, 1.47, 17.85], [0.0, 5.9, 18.03], [2.94, 0.0, 18.03], [0.0, 0.0, 18.24], [2.94, 5.9, 18.24], [1.19, 1.45, 19.89], [4.69, 10.35, 19.89], [4.13, 4.45, 19.89], [1.75, 7.35, 19.89], [1.32, 9.95, 19.89], [4.56, 1.86, 19.89], [4.26, 7.76, 19.89], [1.62, 4.04, 19.89], [0.0, 0.0, 21.55], [2.94, 5.9, 21.55], [0.0, 5.9, 21.76], [2.94, 0.0, 21.76], [4.46, 7.37, 21.94], [1.42, 4.43, 21.94], [4.36, 1.47, 21.94], [1.52, 10.34, 21.94], [5.7, 8.99, 22.2], [0.18, 2.82, 22.2], [3.12, 3.09, 22.2], [2.76, 8.72, 22.2], [1.23, 1.52, 23.99], [4.65, 10.28, 23.99], [4.17, 4.38, 23.99], [1.71, 7.42, 23.99], [1.18, 10.69, 23.99], [4.7, 1.11, 23.99], [4.12, 7.01, 23.99], [1.76, 4.79, 23.99], [0.13, 2.87, 25.73], [5.73, 8.97, 25.74], [2.77, 8.72, 25.87], [3.07, 3.05, 25.8], [1.45, 4.41, 26.03], [4.45, 7.37, 26.03], [1.48, 10.34, 26.03], [4.38, 1.49, 26.03], [0.08, 5.97, 26.19], [2.93, 0.02, 26.3], [0.04, 0.04, 26.42], [2.93, 5.94, 26.46], [1.28, 1.32, 28.08], [4.5, 10.4, 28.14], [4.3, 4.48, 28.23], [1.55, 7.27, 27.9], [1.32, 9.95, 28.1], [4.64, 1.88, 28.11], [4.58, 7.7, 28.11], [1.37, 4.11, 28.11], [5.77, 11.66, 29.75], [2.79, 6.09, 29.79], [5.66, 5.66, 29.93], [2.84, 0.17, 29.8], [4.5, 7.43, 30.09], [1.44, 4.37, 30.09], [4.44, 1.56, 30.1], [1.54, 10.22, 30.08], [0.42, 8.48, 30.73], [0.41, 2.57, 30.72], [3.29, 3.29, 30.12], [3.31, 9.17, 30.14], [5.32, 3.46, 56.47], [4.02, 8.06, 54.97], [3.68, 5.12, 55.42], [0.75, 4.77, 54.97], [1.1, 7.71, 55.42], [2.39, 3.46, 53.56], [5.33, 6.41, 53.57], [0.91, 7.9, 52.07], [0.93, 4.95, 51.94], [3.87, 4.93, 52.07], [3.85, 1.98, 51.94], [5.34, 3.46, 50.43], [2.39, 6.41, 50.43], [3.86, 7.89, 48.85], [3.86, 4.94, 48.85], [0.92, 4.94, 48.85], [0.92, 7.89, 48.85], [2.39, 3.46, 47.27], [5.34, 6.41, 47.27], [0.92, 7.89, 45.69], [0.92, 4.94, 45.69], [3.86, 4.94, 45.69], [3.86, 7.89, 45.69], [5.34, 3.46, 44.11], [2.39, 6.41, 44.11], [3.86, 7.89, 42.52], [3.86, 4.94, 42.52], [0.92, 4.94, 42.52], [0.92, 7.89, 42.52], [2.39, 3.46, 40.94], [5.34, 6.41, 40.94], [0.92, 7.89, 39.36], [0.92, 4.94, 39.36], [3.86, 4.94, 39.36], [3.86, 7.89, 39.36], [5.34, 3.46, 37.78], [2.39, 6.41, 37.78], [3.86, 7.89, 36.24], [3.87, 4.93, 36.22], [0.92, 4.94, 36.24], [0.92, 7.89, 36.17], [2.39, 3.49, 34.64], [5.32, 6.41, 34.66], [0.9, 7.94, 32.76], [0.92, 4.97, 33.15], [3.88, 4.93, 33.03], [3.87, 7.91, 33.16], [2.55, 6.3, 31.63], [5.32, 9.36, 56.47], [4.02, 2.16, 54.97], [3.68, 11.03, 55.42], [0.75, 10.67, 54.97], [1.1, 1.81, 55.42], [2.39, 9.37, 53.56], [5.33, 0.51, 53.57], [0.91, 1.99, 52.07], [0.93, 10.85, 51.94], [3.87, 10.83, 52.07], [3.85, 7.88, 51.94], [5.34, 9.36, 50.43], [2.39, 0.51, 50.43], [3.86, 1.98, 48.85], [3.86, 10.84, 48.85], [0.92, 10.84, 48.85], [0.92, 1.98, 48.85], [2.39, 9.36, 47.27], [5.34, 0.51, 47.27], [0.92, 1.98, 45.69], [0.92, 10.84, 45.69], [3.86, 10.84, 45.69], [3.86, 1.98, 45.69], [5.34, 9.36, 44.11], [2.39, 0.51, 44.11], [3.86, 1.98, 42.52], [3.86, 10.84, 42.52], [0.92, 10.84, 42.52], [0.92, 1.98, 42.52], [2.39, 9.36, 40.94], [5.34, 0.51, 40.94], [0.92, 1.98, 39.36], [0.92, 10.84, 39.36], [3.86, 10.84, 39.36], [3.86, 1.98, 39.36], [5.34, 9.36, 37.78], [2.39, 0.51, 37.78], [3.86, 1.98, 36.24], [3.86, 10.83, 36.23], [0.92, 10.84, 36.23], [0.93, 1.99, 36.17], [2.38, 9.39, 34.64], [5.32, 0.51, 34.66], [0.9, 2.04, 32.76], [0.9, 10.87, 33.12], [3.87, 10.83, 33.07], [3.87, 2.0, 33.17], [2.56, 0.39, 31.64]], "relaxed_positions_A": [[1.12, 1.36, 7.53], [4.75, 10.45, 7.54], [4.07, 4.54, 7.53], [1.8, 7.26, 7.54], [1.06, 10.87, 7.67], [4.81, 0.95, 7.67], [4.0, 6.84, 7.67], [1.88, 4.95, 7.67], [0.33, 2.7, 9.35], [5.56, 9.1, 9.34], [2.61, 8.61, 9.35], [3.27, 3.2, 9.35], [1.44, 4.42, 9.63], [4.43, 7.38, 9.63], [1.5, 10.32, 9.63], [4.38, 1.48, 9.63], [5.88, 5.9, 9.7], [2.94, 11.8, 9.7], [5.88, 11.8, 10.17], [2.94, 5.9, 10.17], [1.17, 1.44, 11.71], [4.7, 10.37, 11.71], [4.11, 4.47, 11.71], [1.76, 7.35, 11.71], [1.34, 9.96, 11.69], [4.55, 1.85, 11.69], [4.27, 7.75, 11.69], [1.61, 4.05, 11.69], [0.0, 0.0, 13.36], [2.94, 5.9, 13.36], [0.0, 5.9, 13.57], [2.94, 0.0, 13.57], [4.46, 7.37, 13.75], [1.42, 4.43, 13.75], [4.36, 1.47, 13.75], [1.52, 10.34, 13.75], [5.7, 8.99, 14.01], [0.18, 2.82, 14.01], [3.12, 3.09, 14.01], [2.76, 8.72, 14.01], [1.23, 1.52, 15.8], [4.65, 10.28, 15.8], [4.17, 4.38, 15.8], [1.71, 7.42, 15.8], [1.18, 10.69, 15.8], [4.7, 1.11, 15.8], [4.12, 7.01, 15.8], [1.76, 4.79, 15.8], [0.18, 2.82, 17.58], [5.7, 8.99, 17.58], [2.76, 8.72, 17.58], [3.12, 3.09, 17.58], [1.42, 4.43, 17.85], [4.46, 7.37, 17.85], [1.52, 10.34, 17.85], [4.36, 1.47, 17.85], [0.0, 5.9, 18.03], [2.94, 0.0, 18.03], [0.0, 0.0, 18.24], [2.94, 5.9, 18.24], [1.19, 1.45, 19.89], [4.69, 10.35, 19.89], [4.13, 4.45, 19.89], [1.75, 7.35, 19.89], [1.32, 9.95, 19.89], [4.56, 1.86, 19.89], [4.26, 7.76, 19.89], [1.62, 4.04, 19.89], [0.0, 0.0, 21.55], [2.94, 5.9, 21.55], [0.0, 5.9, 21.76], [2.94, 0.0, 21.76], [4.46, 7.37, 21.94], [1.42, 4.43, 21.94], [4.36, 1.47, 21.94], [1.52, 10.34, 21.94], [5.7, 8.99, 22.2], [0.18, 2.82, 22.2], [3.12, 3.09, 22.2], [2.76, 8.72, 22.2], [1.23, 1.52, 23.99], [4.65, 10.28, 23.99], [4.17, 4.38, 23.99], [1.71, 7.42, 23.99], [1.18, 10.69, 23.99], [4.7, 1.11, 23.99], [4.12, 7.01, 23.99], [1.76, 4.79, 23.99], [0.14, 2.87, 25.7], [5.72, 8.98, 25.71], [2.77, 8.72, 25.82], [3.08, 3.05, 25.78], [1.45, 4.41, 26.04], [4.44, 7.37, 26.04], [1.48, 10.33, 26.03], [4.39, 1.48, 26.04], [0.08, 5.98, 26.2], [2.94, 0.01, 26.29], [0.04, 0.04, 26.4], [2.94, 5.93, 26.47], [1.28, 1.32, 28.08], [4.48, 10.39, 28.17], [4.34, 4.48, 28.23], [1.51, 7.24, 27.97], [1.31, 9.92, 28.09], [4.67, 1.87, 28.1], [4.61, 7.73, 28.1], [1.37, 4.07, 28.1], [5.79, 11.63, 29.77], [2.86, 6.04, 29.77], [5.73, 5.66, 29.88], [2.88, 0.13, 29.78], [4.53, 7.42, 30.09], [1.48, 4.33, 30.09], [4.48, 1.54, 30.1], [1.55, 10.19, 30.08], [0.48, 8.42, 30.7], [0.47, 2.52, 30.69], [3.31, 3.26, 30.1], [3.32, 9.15, 30.11], [5.28, 3.51, 56.51], [3.98, 8.1, 55.0], [3.64, 5.17, 55.46], [0.71, 4.81, 55.0], [1.06, 7.75, 55.45], [2.35, 3.51, 53.6], [5.29, 6.46, 53.6], [0.87, 7.94, 52.11], [0.89, 4.99, 51.98], [3.83, 4.97, 52.11], [3.81, 2.02, 51.98], [5.3, 3.5, 50.46], [2.36, 6.45, 50.46], [3.83, 7.93, 48.88], [3.83, 4.98, 48.88], [0.88, 4.98, 48.88], [0.88, 7.93, 48.88], [2.36, 3.5, 47.3], [5.3, 6.45, 47.3], [0.88, 7.93, 45.72], [0.88, 4.98, 45.72], [3.83, 4.98, 45.72], [3.83, 7.93, 45.72], [5.3, 3.5, 44.14], [2.36, 6.45, 44.14], [3.83, 7.93, 42.56], [3.83, 4.98, 42.56], [0.88, 4.98, 42.56], [0.88, 7.93, 42.56], [2.36, 3.5, 40.98], [5.3, 6.45, 40.98], [0.88, 7.93, 39.4], [0.88, 4.98, 39.4], [3.83, 4.98, 39.4], [3.83, 7.93, 39.4], [5.3, 3.5, 37.82], [2.36, 6.45, 37.82], [3.82, 7.93, 36.26], [3.83, 4.97, 36.23], [0.89, 4.99, 36.26], [0.88, 7.94, 36.19], [2.33, 3.53, 34.65], [5.27, 6.47, 34.67], [0.85, 8.0, 32.83], [0.85, 5.02, 33.13], [3.82, 4.99, 33.05], [3.83, 7.97, 33.15], [2.54, 6.32, 31.59], [5.28, 9.41, 56.51], [3.98, 2.2, 55.0], [3.64, 11.07, 55.46], [0.71, 10.71, 55.0], [1.06, 1.85, 55.45], [2.35, 9.41, 53.6], [5.29, 0.55, 53.6], [0.87, 2.04, 52.11], [0.89, 10.89, 51.98], [3.83, 10.87, 52.11], [3.81, 7.93, 51.98], [5.3, 9.41, 50.46], [2.36, 0.55, 50.46], [3.83, 2.03, 48.88], [3.83, 10.88, 48.88], [0.88, 10.88, 48.88], [0.88, 2.03, 48.88], [2.36, 9.41, 47.3], [5.3, 0.55, 47.3], [0.88, 2.03, 45.72], [0.88, 10.88, 45.72], [3.83, 10.88, 45.72], [3.83, 2.03, 45.72], [5.3, 9.41, 44.14], [2.36, 0.55, 44.14], [3.83, 2.03, 42.56], [3.83, 10.88, 42.56], [0.88, 10.88, 42.56], [0.88, 2.03, 42.56], [2.36, 9.41, 40.98], [5.3, 0.55, 40.98], [0.88, 2.03, 39.4], [0.88, 10.88, 39.4], [3.83, 10.88, 39.4], [3.83, 2.03, 39.4], [5.3, 9.41, 37.82], [2.36, 0.55, 37.82], [3.82, 2.02, 36.27], [3.83, 10.87, 36.24], [0.89, 10.89, 36.26], [0.88, 2.04, 36.19], [2.33, 9.44, 34.65], [5.27, 0.57, 34.67], [0.85, 2.1, 32.82], [0.84, 10.92, 33.11], [3.8, 10.89, 33.07], [3.83, 2.06, 33.15], [2.53, 0.41, 31.59]], "largest_force_eV_per_A": 0.026}, "notes_on_the_results": {"warnings": ["In the slab of ZrCoBi, the elements' potentials have shifted from the bulk's by amounts that differ by 0.38 eV, and their mean places its edges.", "Alone, the slab of ZrCoBi has states deep in its gap, as a face that isn't fully reconstructed does. Its bare levels, the dipole and the work may therefore be far from a real surface's, and so may the line-up where the crystals hardly bond.", "The joined cell has next to no gap in r²SCAN, so the offsets depend on how the states there are filled."]}, "run_times": ["structure search with the learned potential PET-MAD and D3 (216 atoms): 474 s on 16 vCPUs (Intel Xeon).", "r²SCAN+rVV10 potentials and edges of a bulk crystal in our DFT code, 2 runs (3 to 40 atoms): 6 to 16 s each on 16 vCPUs (AMD EPYC, Intel Xeon).", "HSE06 band edges of a bulk crystal in our DFT code (40 atoms): 50 s on 60 vCPUs (AMD EPYC).", "HSE06 band edges of a bulk crystal in our DFT code (3 atoms): 12 s on 16 vCPUs (Intel Xeon).", "r²SCAN+rVV10 relaxation of a slab in our DFT code, 7 runs (96 to 216 atoms): 123 to 2,172 s each on 16 vCPUs (AMD EPYC).", "r²SCAN+rVV10 single point of a slab in our DFT code, 7 runs (96 to 216 atoms): 56 to 605 s each on 16 vCPUs (AMD EPYC)."]}